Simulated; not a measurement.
{"title": "Ordered monolayers of R–C≡CH (R = phenyl) on Ge(100)-(2×1), with one H on each dimer atom", "method": "Plane-wave PAW DFT in VASP 6.6.1, at 0 K with no vibrations. rev-vdW-DF2 relaxed the structures, and r²SCAN+rVV10, optB88-vdW and BEEF-vdW are single points on those. The three vdW-DFs use VASP's recommended PAW datasets at 500 eV, and r²SCAN+rVV10 harder ones at 600 eV. The single points have real-space projectors, a dipole correction and on a metal a finer mesh of k-points than the relaxations. Smearing is Gaussian, of 0.15 eV on a metal and otherwise 0.03, and energies are extrapolated to none. At each density, rigid molecules with extended chains were packed from random starts, the learned potential PET-MAD-S with D3 relaxed and varied the best of those, and DFT relaxed the lowest few. The free molecule is the lowest of up to four conformers, with its chain extended.", "known_errors": "This kind of calculation missed our marks against measured monolayers, each of which was compared at its measured density, or else at the one with the lowest energy per molecule. For 33 layers the change of work function was off by 0.5 to 0.6 eV (69 to 87%, by the functional), mostly too negative, which is about as poor as guessing one value. Only 8 of those were measured from a clean face, and there rev-vdW-DF2 was off by 0.4 eV (56%). The tilts of 22 were off by 23° (109%), mostly too large. The thicknesses of 13 were off by 18%, and the densities of 18 by 19%, both mostly too small. The energies are unchecked. A second, harder search of 55 random layers found a packing over 0.1 eV lower for 3 of them, by up to 0.3 eV (16%). It moved their changes of work function, which depend strongly on the packing, by about 0.14 eV (12%) on average, and by up to 1.6 eV. Finer k-points moved 16 layers' energies by at most 0.02 eV (0.3% on average). The layer is a perfect crystal with at most three molecules in its cell, on a flat face. So small a cell can space the heads unevenly, which overstates a layer's crowding. A real layer has disordered chains, domains and pinholes, and may rebuild the face, as thiolates do on Cu, Ag and Au by binding adatoms. The search started from the stated form of the head, with acidic protons free to move, so another form may be lower. No barrier to forming the layer, or to its falling apart, was calculated. The energies leave out the entropy that a gas loses on binding, and any solvent, so they don't by themselves say which density forms. ", "face": {"name": "Ge(100)-(2×1), with one H on each dimer atom", "made": "The slab was cut from the bulk crystal, with 7 atomic layers and an H-capped back. The lowest 2 layers and their H are held. It keeps the lattice constants of r²SCAN+rVV10, and was relaxed again in each layer's own cell."}, "molecule": {"formula": "C₈H₆", "smiles": "C#Cc1ccccc1", "R": "phenyl"}, "equation": "Ge–H* + R–C≡CH → Ge–CH=CHR*", "notation": "* marks what is on the face, and a negative energy is downhill from the clean face and the gas. A tilt is from the face's normal, and the thickness runs from the clean face's highest atom to each molecule's highest, both other than H, and is averaged over the cell's molecules. The change of work function is that of the vacuum level over the face, against that under the slab. It leaves out band bending.", "layers": [{"molecules_per_nm²": 3.13, "area_per_molecule_Å²": 32.0, "molecules_in_the_cell": 2, "k_points": "2×3", "energy_of_the_equation_per_molecule_eV": {"rev-vdW-DF2": -2.25, "r²SCAN+rVV10": -2.4, "optB88-vdW": -2.38, "BEEF-vdW": -2.01}, "energy_per_area_in_rev-vdW-DF2_eV_per_nm²": -7.0, "change_of_work_function_eV": {"rev-vdW-DF2": -0.78, "r²SCAN+rVV10": -0.79, "optB88-vdW": -0.79, "BEEF-vdW": -0.78}, "tilt_of_each_tail_degrees": [29, 29], "thickness_Å": 5.9, "each_molecule's_bonds_to_the_face_Å": ["C–Ge 1.95", "C–Ge 1.95"], "packings_relaxed_with_the_potential": 80, "DFT's_other_packings_above_it_eV_per_molecule": [0.01, 0.07]}], "structure_of_one_layer": {"molecules_per_nm²": 3.13, "cell_Å": [[8.485, -2.828, 0.0], [5.657, 5.657, 0.0], [0.0, 0.0, 36.0]], "atoms_Å": ["Ge 2.83 0.00 1.94 held", "H 7.64 4.81 1.01 held", "H 3.68 0.85 1.01 held", "Ge 8.49 0.00 1.94 held", "H 7.64 -0.85 1.00 held", "H 9.33 0.85 1.00 held", "Ge 4.24 -1.41 3.35 held", "Ge 4.24 4.24 3.35 held", "Ge 8.51 2.81 4.79", "Ge 11.29 0.02 4.78", "Ge 9.90 1.41 6.30", "Ge 4.24 1.42 6.14", "Ge 11.31 2.83 7.78", "Ge 2.82 0.01 7.53", "Ge 4.31 4.16 9.11", "Ge 6.99 1.49 9.10", "Ge 6.19 5.11 10.39", "H 5.81 5.50 11.85", "Ge 5.15 0.51 10.40", "Ge 5.66 2.83 1.94 held", "H 4.81 1.98 1.01 held", "H 6.51 3.68 1.01 held", "Ge 11.31 2.83 1.94 held", "H 10.47 1.98 1.00 held", "H 6.50 -1.98 1.00 held", "Ge 7.07 1.41 3.35 held", "Ge 1.41 1.41 3.35 held", "Ge 5.68 -0.02 4.79", "Ge 8.46 -2.81 4.78", "Ge 7.08 -1.41 6.30", "Ge 7.07 4.24 6.14", "Ge 8.49 0.00 7.78", "Ge 5.65 2.83 7.53", "Ge 1.48 1.33 9.11", "Ge 4.16 -1.34 9.09", "Ge 3.36 2.28 10.39", "H 2.98 2.67 11.85", "Ge 7.98 3.34 10.40", "C 8.56 2.92 12.21", "C 9.87 2.75 12.51", "C 10.44 2.44 13.82", "C 9.71 2.51 15.02", "C 10.30 2.19 16.24", "C 11.64 1.78 16.28", "C 12.39 1.72 15.11", "C 11.79 2.05 13.89", "H 7.79 2.81 12.98", "H 10.61 2.84 11.71", "H 8.66 2.82 15.00", "H 9.72 2.24 17.16", "H 12.10 1.53 17.24", "H 13.44 1.43 15.13", "H 12.38 2.02 12.97", "C 5.73 0.09 12.21", "C 7.03 -0.08 12.52", "C 7.60 -0.38 13.83", "C 6.86 -0.31 15.03", "C 7.45 -0.63 16.25", "C 8.79 -1.04 16.30", "C 9.54 -1.11 15.12", "C 8.95 -0.77 13.91", "H 4.95 -0.01 12.98", "H 7.78 0.01 11.72", "H 5.82 0.00 15.00", "H 6.86 -0.58 17.17", "H 9.25 -1.29 17.26", "H 10.59 -1.40 15.16", "H 9.54 -0.81 12.99"]}, "run_times": ["rev-vdW-DF2 relaxation of a molecule in VASP, with the learned potential PET-MAD-S choosing the steps (14 atoms): 182 s on 32 vCPUs (AMD EPYC).", "single points of a molecule in VASP, in rev-vdW-DF2, optB88-vdW, BEEF-vdW (14 atoms): 249 s on 32 vCPUs (AMD EPYC).", "single points of a molecule in VASP, in r²SCAN+rVV10 (14 atoms): 200 s on 32 vCPUs (AMD EPYC).", "search over packings with the learned potential PET-MAD-S and D3 (68 atoms): 427 s on 32 vCPUs (AMD EPYC).", "rev-vdW-DF2 relaxation in VASP, with the learned potential PET-MAD-S choosing the steps, 3 runs (68 atoms): 545 to 650 s each on 32 vCPUs (AMD EPYC).", "rev-vdW-DF2 relaxation in VASP, with the learned potential PET-MAD-S choosing the steps, 3 runs (40 atoms): 461 to 1,615 s each on 16 vCPUs (AMD EPYC).", "single points in VASP, in rev-vdW-DF2, optB88-vdW, BEEF-vdW (68 atoms): 809 s on 32 vCPUs (AMD EPYC).", "single points in VASP, in r²SCAN+rVV10, 2 runs (40 to 68 atoms): 624 to 632 s each on 32 vCPUs (AMD EPYC).", "single points in VASP, in rev-vdW-DF2, with spin (68 atoms): 314 s on 32 vCPUs (AMD EPYC).", "single points in VASP, in rev-vdW-DF2, optB88-vdW, BEEF-vdW (40 atoms): 1,320 s on 16 vCPUs (AMD EPYC)."]}